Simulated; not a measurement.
{"formula": "Cs(O2)4", "space_group": "Immm", "property": "magnetic ground state among collinear orders", "method": {"name": "r²SCAN+rVV10", "program": "dft", "known_error": "On insulators without a U in our tests, it told rightly whether a magnet has a net moment or is an antiferromagnet in 124 of 135, missed measured ordered moments by 0.4 μB on average, and gave an order to 9 of 22 that really have none. Its competing phases and elements may have used any of our builds. Put on one zero, their energies agreed within 0.13 meV per atom in nine of ten, but about one magnetic run in fifty ended in another state."}, "notes": ["The moments are spins alone, and a site's is that within a sphere whose radius is about 0.4 of its atom's shortest bond.", "A label such as O1 counts that element's sites, in the structure's order.", "Where the moments lie on non-metals, the gap in r²SCAN+rVV10 can be far narrower than a hybrid functional's."], "caution": "Some of these results are doubtful; see the notes after them.", "values": {"magnetic_order": "antiferromagnetic", "kind_of_order_is_decided_in_this_method": true, "net_moment_μB_per_formula_unit": 0.0, "site_moments_μB": {"O1": [0.37, -0.37], "O2": [0.5, -0.5]}, "list_of_orders": [{"order": "the ground state's order (spins opposed in none of the O1–O1 pairs at 2.47 Å, all of the O1–O2 pairs at 2.56 Å, half at 2.91 Å and half of the O1–O1 pairs at 3.87 Å)", "energy_meV_per_magnetic_atom": -4.1}, {"order": "spins opposed in none of the O1–O1 pairs at 2.47 Å, all of the O1–O2 pairs at 2.56 Å, none at 2.91 Å and all of the O1–O1 pairs at 3.87 Å", "energy_meV_per_magnetic_atom": -1.7}, {"order": "spins opposed in none of the O1–O1 pairs at 2.47 Å, all of the O1–O2 pairs at 2.56 Å, all at 2.91 Å and none of the O1–O1 pairs at 3.87 Å", "energy_meV_per_magnetic_atom": 0}]}, "structure": {"cell": {"a": 6.09, "b": 6.426, "c": 6.89}, "sites": [["Cs", "2a", 0, 0, 0], ["O", "8l", 0, 0.305, 0.4097], ["O", "8m", 0.2728, 0, 0.4114]], "relaxed_in": "r²SCAN+rVV10", "starting_structure": "a guess, made by putting other elements into another crystal's structure, and relaxing or resizing it with learned potentials"}, "ground_state": {"method": "r²SCAN+rVV10", "program": "dft", "energy_above_hull_meV_per_atom": 0}, "notes_on_the_results": {"notes": ["By their coarse meshes of k-points, the list's energies can be several meV off.", "The crystal's relaxation began in space group C2/m with 9 atoms in the primitive cell, and ended within 0.03 Å of the higher symmetry of space group Immm.", "The crystal's strongest bonds, judged by their lengths, formed chains before its relaxation, and now form a three-dimensional network.", "Learned potentials relaxed some other structures of this formula and put them higher, and DFT didn't calculate them, so one may still be lower.", "Spins are parallel out to 2.51 Å, and opposed in all of the O1–O2 pairs at 2.57 Å and in all of the O2–O2 pairs at 2.77 Å.", "This is the lowest state found from 21 collinear starts. The list's distances and energies, per O, are from rougher runs with fewer k-points, on the structure relaxed from parallel spins. With the two compared states relaxed and with the full k-points, this state lies 6.2 meV per O below the state that parallel spins led to. Some spins of a parallel start turned over by themselves, so there is no relaxed parallel state to compare with. The list leaves out further states, from +14.9 up.", "In its magnetic order, a distortion strains the crystal by up to 0.4% and shifts atoms by up to 0.01 Å, which is averaged out in the structure that is given."]}}